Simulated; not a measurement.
{"what": "One F atom of 5 eV hits Si(100)-(2×1), with one Cl on each dimer atom, along the normal, as an ion from a plasma would", "aimed_at": "point 1 of an evenly scattered sequence", "series": "Other records change one of the energy, the projectile, the angle, the aim and the surface.", "method": "Born–Oppenheimer dynamics on r²SCAN forces from plane-wave PAW DFT in VASP, at a cutoff of 400 eV, with the PAW files Si_GW, H_GW, Cl_h and F_GW_new, the Γ point, Gaussian smearing of 0.08 eV and no dipole correction. Our script moved the atoms by velocity Verlet, with a varying time step. The slab was relaxed in r²SCAN, to forces of 0.03 eV/Å, and starts at rest, with no thermal or zero-point motion. The F arrives as a neutral atom with 5 eV far from the surface, and stands for an ion that has been neutralised on its way in. It starts spin-polarised, and the total spin is free to change. The atoms at the slab's back are on weak springs, with friction and a mass of at least 16 daltons, so that they take up the shock as a deep solid would. Atoms over 6.1 Å to the side of the first contact have a weaker friction, which takes up what would have spread sideways, unless the projectile has touched them or they're off their sites. Spin-polarised states are tried as atoms come loose. They're also tried every 70 steps while a bond is broken. If a trial's state is lower, and the atom or group that gains the moment is loose, that gets the difference back as motion, having been pulled back by too high a state. Otherwise the difference is lost. Whatever comes clear of the slab is taken out of the cell, and its energy is corrected for the rest of its way by calculating it and the slab apart. The run ends 60 fs after the last atom had 1 eV or was on its way out, or at a limit of time or steps. It goes on for up to 510 fs after the hardest collision while a halogen, or a projectile heavier than He, is driven in and most of the energy is potential, since it may then rebound. If a bond has changed, an atom other than H is over 2 Å from its place, or the slab has gained or lost an atom, it's then relaxed with its back held, which is a sudden quench.", "surface": "The slab was cut from the bulk crystal, with 7 atomic layers and an H-capped back. The lowest 2 layers and their H are held. For this impact it was repeated sideways, to 2 times the area and thickened by 2.7 Å of its crystal. The cell is Si₁₄₄Cl₁₆H₃₂, over 236 Å², and 13.6 Å thick. Here only 64 atoms count as its back, and the rest are free.", "known_errors": "This is one trajectory, and no yield or mean. The first collision changes smoothly with the aim and the energy, but what leaves and what damage stays can change wholly with a shift of a few tenths of an Å, as a real surface's vibrations would bring. The surface is undamaged, where one under a plasma is soon disordered. The electrons stay in their ground state, so an ion's neutralisation energy and any heating of the electrons are left out. Along the part of its path that lies no more than 1 Å outside the slab, Lindhard and Scharff's formula puts the projectile's loss to them at 0.8 eV (17% of its energy), which is only a rough guide for so slow an atom. The usual cells' sizes and frictions were tested with the learned potential NEP89 and a ZBL repulsion, on 780 impacts of Ar at 25 to 75 eV on 13 surfaces, against cells of about 800 to 1,500 atoms, which for the amorphous ones were wider but no deeper. The projectile's fate was the same in 97%, and the energy that it kept differed by a mean 0.4% of the impact's. Where either cell lost an atom off its top, both lost as many in about 70%. The counts of broken bonds differed by 28% of their mean. This sort of impact hasn't been checked against measurements.", "doubts": ["Some of these results are doubtful; see the notes after them."], "depths": "Depths count down from the host's top, which is the highest atom of its own elements in the slab at rest, outside any loose molecule, and are negative above that. Bonds are judged by distance.", "first_atoms_near_the_line_of_flight_in_r²SCAN": [{"atom": "Si", "depth_Å": 1.21, "off_the_line_by_Å": 1.91, "bonded_to": "4 Si", "its_shortest_bond_Å": 2.35}, {"atom": "Si", "depth_Å": 2.45, "off_the_line_by_Å": 0.14, "bonded_to": "4 Si", "its_shortest_bond_Å": 2.37}, {"atom": "Si", "depth_Å": 3.84, "off_the_line_by_Å": 1.84, "bonded_to": "4 Si", "its_shortest_bond_Å": 2.37}, {"atom": "Si", "depth_Å": 6.65, "off_the_line_by_Å": 1.81, "bonded_to": "4 Si", "its_shortest_bond_Å": 2.34}], "outcome_in_r²SCAN": "The F stays, and once relaxed lies 1.4 Å beneath the host's top, bonded to 2 Si (1.77 to 1.80 Å). Nothing leaves within 296 fs. Once relaxed, atoms of the slab that have moved by over 1 Å: none. The furthest move is 0.60 Å. Bonds between its remaining atoms that are broken: 1 Si–Si. New ones: none.", "the_trajectory_in_r²SCAN": {"fs": 296, "steps": 141, "the_projectile's_greatest_depth_Å": 1.24, "its_closest_approaches_Å": {"Cl": 2.58, "Si": 1.37}, "falls_to_a_lower_electronic_state": ["0.12 eV at 182 fs"], "greatest_kinetic_energy_of_one_of_the_slab's_atoms_eV": {"Si": {"in_the_trajectory": 4.6, "from_a_head-on_collision_of_two_free_atoms": 4.81}, "Cl": {"in_the_trajectory": 0.1, "from_a_head-on_collision_of_two_free_atoms": 4.54}}, "where_the_energy_is_at_the_end_eV": {"the_motion_of_all_that_left": 0.0, "the_motion_of_all_that_stayed": 2.99, "potential_energy": 1.14, "taken_up_by_friction": 0.87, "lost_in_changes_of_electronic_state": 0.12, "lost_by_the_total's_error": -0.12}, "some_steps": {"columns": ["fs", "the projectile's depth, Å", "its kinetic energy, eV", "its nearest atom, Å", "the slab's kinetic energy, eV", "the potential energy, eV"], "rows": [[1.2, -3.9, 5.46, "Cl 3.25", 0.0, -0.46], [9.7, -3.27, 5.47, "Cl 2.91", 0.01, -0.47], [18.1, -2.64, 5.46, "Cl 2.68", 0.02, -0.46], [26.6, -2.01, 5.52, "Cl 2.58", 0.01, -0.5], [34.9, -1.38, 5.84, "Cl 2.64", 0.02, -0.78], [42.9, -0.75, 6.57, "Si 2.74", 0.05, -1.54], [50.4, -0.11, 7.29, "Si 2.31", 0.1, -2.31], [57.8, 0.51, 6.74, "Si 1.92", 0.1, -1.78], [68.1, 1.19, 0.78, "Si 1.37", 2.12, 2.2], [137.7, 0.79, 0.21, "Si 1.76", 1.89, 2.96], [179.2, 1.06, 0.03, "Si 1.83", 3.52, 1.41], [262.7, 1.1, 0.04, "Si 1.78", 3.76, 0.57]]}}, "the_hardest_collision": {"about": "The step with the greatest force on the projectile, before anything had left. Its potential energy counts from the slab at rest and the projectile far away, and is a single point in each method on r²SCAN's structures. ", "fs": 68.1, "depth_Å": 1.19, "nearest_atom": "Si", "distance_Å": 1.37, "r²SCAN_force_eV_per_Å": 20.6, "the_projectile's_kinetic_energy_eV": 0.78, "potential_energy_eV": {"r²SCAN": 2.21, "r²SCAN+rVV10": 2.12, "PBEsol": 1.46, "RPBE": 2.63}, "the_methods'_spread": "1.17 eV, which is 23% of the impact's energy"}, "starting_structure": {"about": "36 atoms at and beneath the first contact, relaxed in r²SCAN. All places are in Cartesian Å, with x and y from the aim, and z from the host's top. The line of flight crosses x = y = 0 at z = 3.93.", "cell": [[10.872, 10.872, 0.0], [-10.872, 10.872, 0.0], [0.0, 0.0, 27.6]], "r²SCAN_gap_on_these_k-points_eV": 1.22, "atoms": ["Cl -0.15 2.74 1.94", "Cl -2.87 0.03 1.94", "Cl 2.59 0.01 1.93", "Cl -0.13 -2.71 1.93", "Si -0.64 3.23 0.00", "Si -3.36 0.52 0.00", "Si 4.79 -2.20 0.00", "Si 2.08 -4.92 0.00", "Si 3.08 -0.49 0.00", "Si 0.37 -3.21 0.00", "Si -2.35 4.94 0.00", "Si -5.07 2.23 0.00", "Si -1.56 1.44 -1.21", "Si 1.16 4.16 -1.21", "Si -4.28 -1.28 -1.21", "Si 3.87 -4.00 -1.21", "Si 1.29 -1.41 -1.21", "Si 4.01 1.30 -1.21", "Si -1.43 -4.13 -1.21", "Si -4.15 4.02 -1.21", "Si -0.14 0.01 -2.45", "Si 2.58 2.73 -2.45", "Si -2.86 -2.70 -2.45", "Si 2.58 -2.71 -2.69", "Si -2.85 2.73 -2.69", "Si 5.30 0.01 -2.69", "Si 1.22 1.37 -3.84", "Si -1.49 -1.35 -3.84", "Si 3.94 -1.35 -4.02", "Si 1.23 -4.07 -4.02", "Si -1.49 4.08 -4.02", "Si -4.21 1.37 -4.02", "Si 2.56 0.04 -5.29", "Si -0.16 -2.68 -5.29", "Si -0.10 2.70 -5.29", "Si -2.82 -0.02 -5.29"]}, "notes_on_the_results": {"doubts": ["The total energy rose by up to 0.13 eV (3% of the impact's energy)."]}, "run_times": ["r²SCAN relaxation in VASP (192 atoms): 1,309 s on 32 vCPUs (AMD EPYC).", "single points of a free atom or molecule in VASP, in several spin states (r²SCAN) (1 atoms): 80 s on 16 vCPUs (AMD EPYC).", "a leg of a r²SCAN trajectory in VASP, 7 runs (193 atoms): 2,095 to 12,414 s each on 32 vCPUs (AMD EPYC, Intel Xeon).", "r²SCAN relaxation in VASP, after an impact (193 atoms): 2,083 s on 32 vCPUs (AMD EPYC).", "single points in VASP (r²SCAN, r²SCAN+rVV10, PBEsol, RPBE), 3 runs (192 to 193 atoms): 456 to 737 s each on 32 vCPUs (AMD EPYC).", "single points of a free atom or molecule in VASP, in several spin states (r²SCAN, r²SCAN+rVV10, PBEsol, RPBE) (1 atoms): 267 s on 16 vCPUs (AMD EPYC).", "single point in VASP (r²SCAN), 2 runs (192 to 193 atoms): 480 to 911 s each on 32 vCPUs (Intel Xeon).", "r²SCAN single point in VASP, with Bader's charges by critic2 (192 atoms): 836 s on 32 vCPUs (Intel Xeon)."]}